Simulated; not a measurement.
{"series": "Diffusion of F as an interstitial along grain boundaries of NiSi2 (fluorite)", "what_changes": "the boundary", "about": "These values are gathered from the members' own records, and the series may have further members that aren't given here. A pair of members is compared in the methods that have both. The methods disagree on it if two put it in opposite orders, each by more than any stated margin, and it's otherwise too close to tell if one is within that margin. Signs are counted likewise. A percentage is null where the mean size is within the margin. Agreement between methods doesn't show that they're right.", "quantities": [{"quantity": "migration barrier in the easiest direction, in eV", "methods_and_checks": ["r²SCAN forms and saddles in the DFT code, from a learned potential's search, with the other methods as single points on those structures, scaled to their own lattices. They're at 0 K, with one defect in a small periodic cell. Each migration barrier counts from the lowest state in its own cell, so a boundary that binds the mover can have a higher one than the crystal and still carry more. A migration barrier leaves out the cost of forming the defect. Antisites weren't sought beside a guest, while one of the host's own defects stands for any small group that was found with that atom less or more. Too few measurements could be compared to pass or fail our migration barriers in conducting compounds. The mean error of r²SCAN was 1.56 eV for 3 loosely measured activation energies of guests in films of TiN (205% of their size, with all of ours too high). Such measurements disagree widely, and a film may have open gaps between its grains. "], "members": [{"member": "Σ3 (111)[1-10] symmetric tilt boundary", "note": "For F as an interstitial, at the boundary: its lowest form also has Si of the clean cell over 0.7 Å from any site, as when the guest pushes an atom aside or takes its place. Its routes don't pass that form, so its barriers assume equilibrium between the forms, and leaving it may take more.", "r²SCAN": 1.06, "PBEsol": 0.98, "RPBE": 1.03}, {"member": "Σ11 (113)[1-10] symmetric tilt boundary", "note": "For F as an interstitial, at the boundary: its lowest form also has Si of the clean cell over 0.7 Å from any site, as when the guest pushes an atom aside or takes its place. Its routes don't pass that form, so its barriers assume equilibrium between the forms, and leaving it may take more.", "r²SCAN": 1.81, "PBEsol": 1.65, "RPBE": 1.66}, {"member": "Σ5 (310)[001] symmetric tilt boundary", "r²SCAN": 2.01, "PBEsol": 1.82, "RPBE": 1.79}, {"member": "Σ5 (210)[001] symmetric tilt boundary", "note": "For F as an interstitial, at the boundary: its lowest form also has Ni and Si of the clean cell over 0.7 Å from any site, as when the guest pushes an atom aside or takes its place. Its routes don't pass that form, so its barriers assume equilibrium between the forms, and leaving it may take more.", "r²SCAN": 2.01, "PBEsol": 1.75, "RPBE": 1.86}], "agreement": {"margin": 0.05, "all methods": {"on_each_member's_sign": {"agree": 4, "disagree": 0}, "on_each_pair's_order": {"agree": 5, "disagree": 1}}, "PBEsol against r²SCAN": {"on_each_member's_sign": {"agree": 4, "disagree": 0}, "on_each_pair's_order": {"agree": 5, "disagree": 0, "too_close_to_tell": 1}, "mean_difference": -0.172, "mean_absolute_difference_as_percent_of_the_mean_size": 10.0, "mean_absolute_difference_in_changes_between_members_as_percent_of_their_mean_size": 18.7}, "RPBE against r²SCAN": {"on_each_member's_sign": {"agree": 4, "disagree": 0}, "on_each_pair's_order": {"agree": 5, "disagree": 0, "too_close_to_tell": 1}, "mean_difference": -0.137, "mean_absolute_difference_as_percent_of_the_mean_size": 8.0, "mean_absolute_difference_in_changes_between_members_as_percent_of_their_mean_size": 18.7}}}, {"quantity": "segregation energy of the lowest state, in eV (negative where it's bound)", "methods_and_checks": ["r²SCAN forms and saddles in the DFT code, from a learned potential's search, with the other methods as single points on those structures, scaled to their own lattices. They're at 0 K, with one defect in a small periodic cell. Each migration barrier counts from the lowest state in its own cell, so a boundary that binds the mover can have a higher one than the crystal and still carry more. A migration barrier leaves out the cost of forming the defect. Antisites weren't sought beside a guest, while one of the host's own defects stands for any small group that was found with that atom less or more. Too few measurements could be compared to pass or fail our migration barriers in conducting compounds. The mean error of r²SCAN was 1.56 eV for 3 loosely measured activation energies of guests in films of TiN (205% of their size, with all of ours too high). Such measurements disagree widely, and a film may have open gaps between its grains. "], "members": [{"member": "Σ3 (111)[1-10] symmetric tilt boundary", "note": "For F as an interstitial, at the boundary: its lowest form also has Si of the clean cell over 0.7 Å from any site, as when the guest pushes an atom aside or takes its place. Its routes don't pass that form, so its barriers assume equilibrium between the forms, and leaving it may take more.", "r²SCAN": -2.1, "PBEsol": -1.84, "RPBE": -2.04}, {"member": "Σ11 (113)[1-10] symmetric tilt boundary", "note": "For F as an interstitial, at the boundary: its lowest form also has Si of the clean cell over 0.7 Å from any site, as when the guest pushes an atom aside or takes its place. Its routes don't pass that form, so its barriers assume equilibrium between the forms, and leaving it may take more.", "r²SCAN": -2.49, "PBEsol": -2.05, "RPBE": -2.24}, {"member": "Σ5 (310)[001] symmetric tilt boundary", "r²SCAN": -2.4, "PBEsol": -2.07, "RPBE": -2.13}, {"member": "Σ5 (210)[001] symmetric tilt boundary", "note": "For F as an interstitial, at the boundary: its lowest form also has Ni and Si of the clean cell over 0.7 Å from any site, as when the guest pushes an atom aside or takes its place. Its routes don't pass that form, so its barriers assume equilibrium between the forms, and leaving it may take more.", "r²SCAN": -2.81, "PBEsol": -2.39, "RPBE": -2.71}], "agreement": {"margin": 0.05, "all methods": {"on_each_member's_sign": {"agree": 4, "disagree": 0}, "on_each_pair's_order": {"agree": 5, "disagree": 0, "too_close_to_tell": 1}}, "PBEsol against r²SCAN": {"on_each_member's_sign": {"agree": 4, "disagree": 0}, "on_each_pair's_order": {"agree": 5, "disagree": 0, "too_close_to_tell": 1}, "mean_difference": 0.363, "mean_absolute_difference_as_percent_of_the_mean_size": 14.8, "mean_absolute_difference_in_changes_between_members_as_percent_of_their_mean_size": 28.4}, "RPBE against r²SCAN": {"on_each_member's_sign": {"agree": 4, "disagree": 0}, "on_each_pair's_order": {"agree": 6, "disagree": 0}, "mean_difference": 0.17, "mean_absolute_difference_as_percent_of_the_mean_size": 6.9, "mean_absolute_difference_in_changes_between_members_as_percent_of_their_mean_size": 35.1}}}, {"quantity": "migration barrier in the easiest direction less the perfect crystal's, in eV", "methods_and_checks": ["r²SCAN forms and saddles in the DFT code, from a learned potential's search, with the other methods as single points on those structures, scaled to their own lattices. They're at 0 K, with one defect in a small periodic cell. Each migration barrier counts from the lowest state in its own cell, so a boundary that binds the mover can have a higher one than the crystal and still carry more. A migration barrier leaves out the cost of forming the defect. Antisites weren't sought beside a guest, while one of the host's own defects stands for any small group that was found with that atom less or more. Too few measurements could be compared to pass or fail our migration barriers in conducting compounds. The mean error of r²SCAN was 1.56 eV for 3 loosely measured activation energies of guests in films of TiN (205% of their size, with all of ours too high). Such measurements disagree widely, and a film may have open gaps between its grains. "], "members": [{"member": "Σ3 (111)[1-10] symmetric tilt boundary", "note": "For F as an interstitial, at the boundary: its lowest form also has Si of the clean cell over 0.7 Å from any site, as when the guest pushes an atom aside or takes its place. Its routes don't pass that form, so its barriers assume equilibrium between the forms, and leaving it may take more.", "r²SCAN": 0.08, "PBEsol": -0.18, "RPBE": 0.13}, {"member": "Σ11 (113)[1-10] symmetric tilt boundary", "note": "For F as an interstitial, at the boundary: its lowest form also has Si of the clean cell over 0.7 Å from any site, as when the guest pushes an atom aside or takes its place. Its routes don't pass that form, so its barriers assume equilibrium between the forms, and leaving it may take more.", "r²SCAN": 0.83, "PBEsol": 0.49, "RPBE": 0.76}, {"member": "Σ5 (310)[001] symmetric tilt boundary", "r²SCAN": 1.03, "PBEsol": 0.66, "RPBE": 0.88}, {"member": "Σ5 (210)[001] symmetric tilt boundary", "note": "For F as an interstitial, at the boundary: its lowest form also has Ni and Si of the clean cell over 0.7 Å from any site, as when the guest pushes an atom aside or takes its place. Its routes don't pass that form, so its barriers assume equilibrium between the forms, and leaving it may take more.", "r²SCAN": 1.03, "PBEsol": 0.59, "RPBE": 0.95}], "agreement": {"margin": 0.05, "all methods": {"on_each_member's_sign": {"agree": 3, "disagree": 1}, "on_each_pair's_order": {"agree": 5, "disagree": 1}}, "PBEsol against r²SCAN": {"on_each_member's_sign": {"agree": 3, "disagree": 1}, "on_each_pair's_order": {"agree": 5, "disagree": 0, "too_close_to_tell": 1}, "mean_difference": -0.353, "mean_absolute_difference_as_percent_of_the_mean_size": 47.5, "mean_absolute_difference_in_changes_between_members_as_percent_of_their_mean_size": 18.7}, "RPBE against r²SCAN": {"on_each_member's_sign": {"agree": 4, "disagree": 0}, "on_each_pair's_order": {"agree": 5, "disagree": 0, "too_close_to_tell": 1}, "mean_difference": -0.0625, "mean_absolute_difference_as_percent_of_the_mean_size": 11.8, "mean_absolute_difference_in_changes_between_members_as_percent_of_their_mean_size": 20.0}}}, {"quantity": "activation energy of that mover's dilute flux in the easiest direction less the perfect crystal's, in eV (with the segregation energy counted)", "methods_and_checks": ["r²SCAN forms and saddles in the DFT code, from a learned potential's search, with the other methods as single points on those structures, scaled to their own lattices. They're at 0 K, with one defect in a small periodic cell. Each migration barrier counts from the lowest state in its own cell, so a boundary that binds the mover can have a higher one than the crystal and still carry more. A migration barrier leaves out the cost of forming the defect. Antisites weren't sought beside a guest, while one of the host's own defects stands for any small group that was found with that atom less or more. Too few measurements could be compared to pass or fail our migration barriers in conducting compounds. The mean error of r²SCAN was 1.56 eV for 3 loosely measured activation energies of guests in films of TiN (205% of their size, with all of ours too high). Such measurements disagree widely, and a film may have open gaps between its grains. "], "members": [{"member": "Σ3 (111)[1-10] symmetric tilt boundary", "note": "For F as an interstitial, at the boundary: its lowest form also has Si of the clean cell over 0.7 Å from any site, as when the guest pushes an atom aside or takes its place. Its routes don't pass that form, so its barriers assume equilibrium between the forms, and leaving it may take more.", "r²SCAN": -2.02, "PBEsol": -2.02, "RPBE": -1.91}, {"member": "Σ11 (113)[1-10] symmetric tilt boundary", "note": "For F as an interstitial, at the boundary: its lowest form also has Si of the clean cell over 0.7 Å from any site, as when the guest pushes an atom aside or takes its place. Its routes don't pass that form, so its barriers assume equilibrium between the forms, and leaving it may take more.", "r²SCAN": -1.66, "PBEsol": -1.56, "RPBE": -1.48}, {"member": "Σ5 (310)[001] symmetric tilt boundary", "r²SCAN": -1.36, "PBEsol": -1.41, "RPBE": -1.25}, {"member": "Σ5 (210)[001] symmetric tilt boundary", "note": "For F as an interstitial, at the boundary: its lowest form also has Ni and Si of the clean cell over 0.7 Å from any site, as when the guest pushes an atom aside or takes its place. Its routes don't pass that form, so its barriers assume equilibrium between the forms, and leaving it may take more.", "r²SCAN": -1.78, "PBEsol": -1.8, "RPBE": -1.75}], "agreement": {"margin": 0.05, "all methods": {"on_each_member's_sign": {"agree": 4, "disagree": 0}, "on_each_pair's_order": {"agree": 6, "disagree": 0}}, "PBEsol against r²SCAN": {"on_each_member's_sign": {"agree": 4, "disagree": 0}, "on_each_pair's_order": {"agree": 6, "disagree": 0}, "mean_difference": 0.0075, "mean_absolute_difference_as_percent_of_the_mean_size": 2.5, "mean_absolute_difference_in_changes_between_members_as_percent_of_their_mean_size": 22.4}, "RPBE against r²SCAN": {"on_each_member's_sign": {"agree": 4, "disagree": 0}, "on_each_pair's_order": {"agree": 6, "disagree": 0}, "mean_difference": 0.108, "mean_absolute_difference_as_percent_of_the_mean_size": 6.3, "mean_absolute_difference_in_changes_between_members_as_percent_of_their_mean_size": 21.4}}}]}